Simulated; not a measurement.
{"material": "P6₃/mmc WSe₂(0001) on Fm-3m SrF₂(110)", "family": "junctions of semiconductors and insulators", "design": {"substrate": "SrF2", "film": "WSe2", "fit": 1}, "method": "One abrupt interface between two stoichiometric slabs in vacuum, at 0 K, with the film strained to the substrate. Indices are on the axes of each space group's standard setting. Each crystal was relaxed beforehand in r²SCAN+rVV10 in VASP. The learned potential PET-MAD ranked its faces and endings, and with D3 chose the arrangement, and but for magnetic metals and some other magnets set the film's thinning and inner displacements and each slab's far face, which DFT holds as they are. r²SCAN+rVV10 in our DFT code (PAW, 480 eV, dipole correction) relaxed up to 6 Å on each side of the interface, and the same atoms of each slab alone, for up to three pairs of endings. The values are those of the pair with the highest work of separation less the cost of its two cuts, which is the potential's less what the bare slabs gain in DFT. Band edges are those of the unstrained bulk crystals in HSE06, plus any spin–orbit shift from r²SCAN in VASP, lined up by the atoms' potentials in each slab's middle, and followed to the interface along any field there.", "check_against_measurements": {"summary": "The valence offsets were compared with published measurements on 103 pairs, whatever face was measured, and the conduction offsets on 40, many of them derived from measured gaps. They were 0.91 and 0.93 eV off (root mean square). Half of the valence offsets were within 0.38 eV, but 19 missed by over 1 eV, and the worst by 3.9 eV. Sorted afterwards, those with a face that is said to be made neutral by a partly filled plane, or with a warning of a field, did no better than predicting no change, and those with a gap of over 6 eV were about 1.2 eV off. The work and the dipole are unchecked. About a fifth of the library was added after this comparison: most of its magnets, ordered alloys and semimetals, every crystal of over 24 atoms, and those with Pr, Nd or a noble gas.", "properties": {"valence offset": {"bar": "missed, with a mean error in a change of 0.92 eV, against a bar of 0.35 and 1.76 for predicting no change", "least_change_taken_as_resolved": "0.95 eV"}, "conduction offset": {"bar": "missed, with a mean error in a change of 0.70 eV, against a bar of 0.35 and 1.42 for predicting no change", "least_change_taken_as_resolved": "0.95 eV"}}}, "known_limit": "Our DFT code often warns that a k-mesh, which is shifted off Γ, lacks the crystal's symmetry. For 107 bulk crystals with that warning, the HSE06 gaps were within 0.1 eV of VASP's. Its effect on the slabs is untested.", "warnings": ["Nothing tests how far the two crystals would react in time, or whether this interface could be grown. Other faces, endings or oxygen contents can give very different values."], "substrate": {"formula": "SrF2", "space_group": "Fm-3m", "lattice_lengths_A": [5.774, 5.774, 5.774], "face": "(110)", "cells_in_the_ending": 1, "outer_planes_before_relaxing": "SrF₂, SrF₂ at 2.0 Å", "on_the_relaxed_bare_face": "each element's outermost atom lies at a depth of 0.0 Å for F and 0.1 Å for Sr", "hse06_gap_eV": 9.07, "r2scan_rvv10_gap_without_spin_orbit_coupling_eV": 7.5, "spin_orbit_coupling_included": true, "bare_ionisation_energy_eV": 8.59, "bare_electron_affinity_eV": -0.49}, "film": {"formula": "WSe2", "space_group": "P6_3/mmc", "lattice_lengths_A": [3.299, 3.299, 13.083], "face": "(0001)", "cells_in_the_ending": 1, "outer_planes_before_relaxing": "Se, W at 1.7 Å", "on_the_relaxed_bare_face": "each element's outermost atom lies at a depth of 0.0 Å for Se and 1.7 Å for W", "note": "The lattice lengths are the unstrained crystal's, and the bare levels the strained film's.", "hse06_gap_eV": 1.42, "r2scan_rvv10_gap_without_spin_orbit_coupling_eV": 1.12, "spin_orbit_coupling_included": true, "bare_ionisation_energy_eV": 5.11, "bare_electron_affinity_eV": 3.7}, "fit": "10 cells of WSe₂(0001) on 4 of SrF₂(110), with [1-100] along [001], in 94.3 Å² and 228 atoms; the film is strained by +1.0% and −1.0% in the plane and +0.4% along its normal", "values": {"valence_offset_eV": 3.7, "conduction_offset_eV": -3.96, "work_of_separation_J_per_m2": 0.28, "shortest_distance_across_A": 3.18, "interface_dipole_eV": 0.23, "alignment": "straddling (type I), with the lower conduction edge in WSe₂ and the higher valence edge in WSe₂"}, "standard_errors": {}, "definitions": {"valence_offset_eV": "The film's valence edge less the substrate's.", "conduction_offset_eV": "The film's conduction edge less the substrate's.", "work_of_separation_J_per_m2": "The energy to part the interface into two relaxed slabs, with the film still strained.", "shortest_distance_across_A": "The shortest distance between an atom of the substrate and one of the film.", "interface_dipole_eV": "How far joining raises the film's levels against the substrate's, from where a common vacuum level puts them."}, "search": ["the learned potential PET-MAD, with D3's dispersion, relaxed 32 placings, and has a work of separation of 0.23 J/m² for this one", "SrF₂ ends, before relaxing and in one cell of its face, in SrF₂, SrF₂ at 2.0 Å", "WSe₂ ends, before relaxing and in one cell of its face, in Se, W at 1.7 Å"], "other_endings": [], "bonding": "shortest distance across 3.18 Å (Se–F, the film's atom first); contacts within 1.17 times their covalent radii and 0.7 Å of both atoms' shortest: Se–Sr 4.2 per nm² at 3.37–3.64 Å", "structure": {"cell_A": [[0.0, 5.774, 0.0], [-16.331, 0.0, 0.0], [0.0, 0.0, 56.0]], "symbols": "Sr F F Sr F F Sr F F Sr F F Sr F F Sr F F Sr F F Sr F F Sr F F Sr F F Sr F F Sr F F Sr F F Sr F F Sr F F Sr F F Sr F F Sr F F Sr F F Sr F F Sr F F Sr F F Sr F F Sr F F Sr F F Sr F F Sr F F Sr F F Sr F F Sr F F Sr F F Sr F F Sr F F Sr F F Sr F F Sr F F Se W Se Se W Se Se W Se Se W Se Se W Se Se W Se Se W Se Se W Se Se W Se Se W Se Se W Se Se W Se Se W Se Se W Se Se W Se Se W Se Se W Se Se W Se Se W Se Se W Se Se W Se Se W Se Se W Se Se W Se Se W Se Se W Se Se W Se Se W Se Se W Se Se W Se Se W Se Se W Se Se W Se Se W Se Se W Se Se W Se Se W Se Se W Se Se W Se Se W Se", "substrate_atoms": 108, "positions_from_the_learned_potential_A": [[-12.25, 5.77, 6.84], [-10.21, 1.35, 6.71], [-10.21, 4.42, 6.71], [-10.21, 2.89, 8.67], [-12.25, 4.33, 8.75], [-12.25, 1.45, 8.75], [-12.25, 0.0, 10.79], [-10.21, 1.45, 10.76], [-10.21, 4.33, 10.76], [-10.21, 2.89, 12.81], [-12.25, 4.33, 12.81], [-12.25, 1.44, 12.81], [-12.25, 0.0, 14.85], [-10.21, 1.44, 14.85], [-10.21, 4.33, 14.85], [-10.21, 2.89, 16.89], [-12.25, 4.33, 16.89], [-12.25, 1.44, 16.89], [-12.25, 0.01, 18.93], [-10.21, 1.46, 18.94], [-10.21, 4.34, 18.93], [-10.21, 2.92, 21.04], [-12.25, 4.36, 20.97], [-12.25, 1.47, 20.96], [-12.25, 0.04, 22.91], [-10.2, 1.41, 22.97], [-10.22, 4.45, 23.0], [-8.17, 5.77, 6.84], [-6.12, 1.35, 6.71], [-6.12, 4.42, 6.71], [-6.13, 2.89, 8.67], [-8.16, 4.33, 8.75], [-8.16, 1.45, 8.75], [-8.17, 0.0, 10.79], [-6.12, 1.45, 10.76], [-6.12, 4.33, 10.76], [-6.12, 2.89, 12.81], [-8.17, 4.33, 12.81], [-8.17, 1.44, 12.81], [-8.17, 0.0, 14.85], [-6.12, 1.44, 14.85], [-6.12, 4.33, 14.85], [-6.12, 2.89, 16.89], [-8.17, 4.33, 16.89], [-8.17, 1.44, 16.89], [-8.17, 0.01, 18.92], [-6.12, 1.45, 18.94], [-6.13, 4.33, 18.93], [-6.13, 2.91, 21.04], [-8.17, 4.35, 20.96], [-8.16, 1.46, 20.95], [-8.17, 0.03, 22.88], [-6.12, 1.41, 23.01], [-6.13, 4.45, 22.96], [-4.08, 5.77, 6.84], [-2.04, 1.35, 6.71], [-2.04, 4.42, 6.71], [-2.04, 2.89, 8.67], [-4.08, 4.33, 8.75], [-4.08, 1.45, 8.75], [-4.08, 0.0, 10.79], [-2.04, 1.45, 10.76], [-2.04, 4.33, 10.76], [-2.04, 2.89, 12.81], [-4.08, 4.33, 12.81], [-4.08, 1.44, 12.81], [-4.08, 0.0, 14.85], [-2.04, 1.44, 14.85], [-2.04, 4.33, 14.85], [-2.04, 2.89, 16.89], [-4.08, 4.33, 16.89], [-4.08, 1.44, 16.89], [-4.08, 0.01, 18.92], [-2.04, 1.46, 18.94], [-2.04, 4.34, 18.94], [-2.04, 2.91, 21.04], [-4.08, 4.34, 20.95], [-4.09, 1.47, 20.95], [-4.09, 0.02, 22.87], [-2.05, 1.4, 22.99], [-2.03, 4.44, 22.98], [-0.0, 5.77, 6.84], [-14.29, 1.35, 6.71], [-14.29, 4.42, 6.71], [-14.29, 2.89, 8.67], [-16.33, 4.33, 8.75], [-16.33, 1.45, 8.75], [-0.0, 0.0, 10.79], [-14.29, 1.45, 10.76], [-14.29, 4.33, 10.76], [-14.29, 2.89, 12.81], [0.0, 4.33, 12.81], [0.0, 1.44, 12.81], [0.0, 0.0, 14.85], [-14.29, 1.44, 14.85], [-14.29, 4.33, 14.85], [-14.29, 2.89, 16.89], [0.0, 4.33, 16.89], [0.0, 1.44, 16.89], [-16.33, 0.01, 18.92], [-14.29, 1.46, 18.95], [-14.29, 4.34, 18.94], [-14.29, 2.91, 21.05], [-16.33, 4.35, 20.96], [-16.33, 1.47, 20.95], [-0.0, 0.03, 22.89], [-14.3, 1.41, 22.97], [-14.28, 4.45, 23.01], [-2.57, 0.03, 49.29], [-0.94, 1.0, 47.63], [-2.58, 0.03, 45.97], [-0.95, 1.01, 42.65], [-2.58, 0.04, 40.99], [-0.95, 1.01, 39.32], [-2.58, 0.04, 36.09], [-0.94, 1.01, 34.42], [-2.58, 0.04, 32.76], [-0.92, 0.87, 29.44], [-2.56, 5.66, 27.79], [-0.93, 0.86, 26.13], [-5.84, 0.03, 49.29], [-4.21, 1.0, 47.63], [-5.84, 0.03, 45.97], [-4.21, 1.01, 42.65], [-5.85, 0.04, 40.99], [-4.21, 1.01, 39.32], [-5.84, 0.04, 36.09], [-4.21, 1.01, 34.42], [-5.84, 0.04, 32.76], [-4.19, 0.87, 29.45], [-5.83, 5.67, 27.79], [-4.19, 0.88, 26.14], [-4.21, 2.91, 49.29], [-2.58, 3.88, 47.63], [-4.21, 2.91, 45.97], [-2.58, 3.9, 42.65], [-4.21, 2.93, 40.99], [-2.58, 3.9, 39.32], [-4.21, 2.93, 36.09], [-2.58, 3.9, 34.42], [-4.21, 2.93, 32.76], [-2.56, 3.76, 29.45], [-4.2, 2.8, 27.79], [-2.57, 3.75, 26.12], [-9.11, 0.03, 49.29], [-7.48, 1.0, 47.63], [-9.11, 0.03, 45.97], [-7.48, 1.01, 42.65], [-9.11, 0.04, 40.99], [-7.48, 1.01, 39.32], [-9.11, 0.04, 36.09], [-7.48, 1.01, 34.42], [-9.11, 0.04, 32.76], [-7.46, 0.87, 29.44], [-9.09, 5.67, 27.78], [-7.45, 0.88, 26.13], [-7.47, 2.91, 49.29], [-5.84, 3.88, 47.63], [-7.48, 2.91, 45.97], [-5.85, 3.9, 42.65], [-7.48, 2.93, 40.99], [-5.85, 3.9, 39.32], [-7.48, 2.93, 36.09], [-5.84, 3.9, 34.42], [-7.48, 2.93, 32.76], [-5.83, 3.76, 29.45], [-7.46, 2.8, 27.78], [-5.82, 3.75, 26.12], [-12.37, 0.03, 49.29], [-10.74, 1.0, 47.63], [-12.38, 0.03, 45.97], [-10.74, 1.01, 42.65], [-12.38, 0.04, 40.99], [-10.74, 1.01, 39.32], [-12.37, 0.04, 36.09], [-10.74, 1.01, 34.42], [-12.37, 0.04, 32.76], [-10.73, 0.87, 29.43], [-12.36, 5.67, 27.78], [-10.73, 0.87, 26.12], [-10.74, 2.91, 49.29], [-9.11, 3.88, 47.63], [-10.74, 2.91, 45.97], [-9.11, 3.9, 42.65], [-10.74, 2.93, 40.99], [-9.11, 3.9, 39.32], [-10.74, 2.93, 36.09], [-9.11, 3.9, 34.42], [-10.74, 2.93, 32.76], [-9.1, 3.76, 29.44], [-10.72, 2.8, 27.77], [-9.08, 3.75, 26.11], [-15.64, 0.03, 49.29], [-14.01, 1.0, 47.63], [-15.64, 0.03, 45.97], [-14.01, 1.01, 42.65], [-15.64, 0.04, 40.99], [-14.01, 1.01, 39.32], [-15.64, 0.04, 36.09], [-14.01, 1.01, 34.42], [-15.64, 0.04, 32.76], [-13.99, 0.88, 29.43], [-15.62, 5.67, 27.78], [-13.99, 0.87, 26.12], [-14.01, 2.91, 49.29], [-12.37, 3.88, 47.63], [-14.01, 2.91, 45.97], [-12.38, 3.9, 42.65], [-14.01, 2.93, 40.99], [-12.38, 3.9, 39.32], [-14.01, 2.93, 36.09], [-12.37, 3.9, 34.42], [-14.01, 2.93, 32.76], [-12.36, 3.76, 29.43], [-13.99, 2.8, 27.77], [-12.36, 3.76, 26.1], [-0.94, 2.91, 49.29], [-15.64, 3.88, 47.63], [-0.94, 2.91, 45.97], [-15.64, 3.9, 42.65], [-0.95, 2.93, 40.99], [-15.64, 3.9, 39.32], [-0.94, 2.93, 36.09], [-15.64, 3.9, 34.42], [-0.94, 2.93, 32.76], [-15.62, 3.75, 29.44], [-0.93, 2.79, 27.78], [-15.63, 3.76, 26.1]], "relaxed_positions_A": [[-12.25, 5.77, 6.84], [-10.21, 1.35, 6.71], [-10.21, 4.42, 6.71], [-10.21, 2.89, 8.67], [-12.25, 4.33, 8.75], [-12.25, 1.45, 8.75], [-12.25, 0.0, 10.79], [-10.21, 1.45, 10.76], [-10.21, 4.33, 10.76], [-10.21, 2.89, 12.81], [-12.25, 4.33, 12.81], [-12.25, 1.44, 12.81], [-12.25, 0.0, 14.85], [-10.21, 1.44, 14.85], [-10.21, 4.33, 14.85], [-10.21, 2.89, 16.89], [-12.25, 4.33, 16.89], [-12.25, 1.44, 16.89], [-12.25, 0.01, 18.91], [-10.21, 1.46, 18.95], [-10.21, 4.34, 18.94], [-10.21, 2.92, 21.03], [-12.25, 4.36, 20.96], [-12.25, 1.47, 20.95], [-12.25, 0.04, 22.88], [-10.2, 1.41, 22.98], [-10.22, 4.45, 23.01], [-8.17, 5.77, 6.84], [-6.12, 1.35, 6.71], [-6.12, 4.42, 6.71], [-6.13, 2.89, 8.67], [-8.16, 4.33, 8.75], [-8.16, 1.45, 8.75], [-8.17, 0.0, 10.79], [-6.12, 1.45, 10.76], [-6.12, 4.33, 10.76], [-6.12, 2.89, 12.81], [-8.17, 4.33, 12.81], [-8.17, 1.44, 12.81], [-8.17, 0.0, 14.85], [-6.12, 1.44, 14.85], [-6.12, 4.33, 14.85], [-6.12, 2.89, 16.89], [-8.17, 4.33, 16.89], [-8.17, 1.44, 16.89], [-8.17, 0.01, 18.91], [-6.12, 1.45, 18.94], [-6.13, 4.34, 18.94], [-6.13, 2.91, 21.03], [-8.17, 4.35, 20.95], [-8.16, 1.47, 20.94], [-8.17, 0.03, 22.86], [-6.12, 1.41, 23.0], [-6.13, 4.45, 22.97], [-4.08, 5.77, 6.84], [-2.04, 1.35, 6.71], [-2.04, 4.42, 6.71], [-2.04, 2.89, 8.67], [-4.08, 4.33, 8.75], [-4.08, 1.45, 8.75], [-4.08, 0.0, 10.79], [-2.04, 1.45, 10.76], [-2.04, 4.33, 10.76], [-2.04, 2.89, 12.81], [-4.08, 4.33, 12.81], [-4.08, 1.44, 12.81], [-4.08, 0.0, 14.85], [-2.04, 1.44, 14.85], [-2.04, 4.33, 14.85], [-2.04, 2.89, 16.89], [-4.08, 4.33, 16.89], [-4.08, 1.44, 16.89], [-4.08, 0.01, 18.9], [-2.04, 1.45, 18.94], [-2.04, 4.34, 18.94], [-2.04, 2.91, 21.03], [-4.08, 4.34, 20.94], [-4.08, 1.47, 20.93], [-4.08, 0.03, 22.84], [-2.05, 1.41, 23.0], [-2.03, 4.45, 22.98], [-0.0, 5.77, 6.84], [-14.29, 1.35, 6.71], [-14.29, 4.42, 6.71], [-14.29, 2.89, 8.67], [-16.33, 4.33, 8.75], [-16.33, 1.45, 8.75], [-0.0, 0.0, 10.79], [-14.29, 1.45, 10.76], [-14.29, 4.33, 10.76], [-14.29, 2.89, 12.81], [0.0, 4.33, 12.81], [0.0, 1.44, 12.81], [0.0, 0.0, 14.85], [-14.29, 1.44, 14.85], [-14.29, 4.33, 14.85], [-14.29, 2.89, 16.89], [0.0, 4.33, 16.89], [0.0, 1.44, 16.89], [-16.33, 0.01, 18.91], [-14.29, 1.46, 18.95], [-14.29, 4.34, 18.94], [-14.29, 2.92, 21.03], [-16.33, 4.35, 20.95], [-16.33, 1.47, 20.94], [0.0, 0.03, 22.86], [-14.3, 1.41, 22.97], [-14.28, 4.45, 23.01], [-2.56, -0.11, 49.21], [-0.93, 0.86, 47.54], [-2.56, -0.11, 45.88], [-0.93, 0.87, 42.57], [-2.56, -0.1, 40.9], [-0.93, 0.87, 39.23], [-2.56, -0.1, 36.0], [-0.93, 0.87, 34.34], [-2.56, -0.1, 32.67], [-0.92, 0.84, 29.42], [-2.55, 5.63, 27.76], [-0.93, 0.84, 26.1], [-5.83, -0.11, 49.21], [-4.2, 0.86, 47.54], [-5.83, -0.11, 45.88], [-4.2, 0.87, 42.57], [-5.83, -0.1, 40.9], [-4.2, 0.87, 39.23], [-5.83, -0.1, 36.0], [-4.19, 0.87, 34.34], [-5.83, -0.1, 32.67], [-4.19, 0.83, 29.42], [-5.83, 5.63, 27.76], [-4.19, 0.84, 26.11], [-4.19, 2.77, 49.21], [-2.56, 3.74, 47.54], [-4.2, 2.77, 45.88], [-2.56, 3.76, 42.57], [-4.2, 2.79, 40.9], [-2.56, 3.76, 39.23], [-4.19, 2.79, 36.0], [-2.56, 3.76, 34.34], [-4.19, 2.79, 32.67], [-2.55, 3.72, 29.43], [-4.19, 2.76, 27.76], [-2.56, 3.72, 26.08], [-9.09, -0.11, 49.21], [-7.46, 0.86, 47.54], [-9.09, -0.11, 45.88], [-7.46, 0.87, 42.57], [-9.1, -0.1, 40.9], [-7.46, 0.87, 39.23], [-9.09, -0.1, 36.0], [-7.46, 0.87, 34.34], [-9.09, -0.1, 32.67], [-7.46, 0.84, 29.42], [-9.09, 5.63, 27.75], [-7.45, 0.84, 26.1], [-7.46, 2.77, 49.21], [-5.83, 3.74, 47.54], [-7.46, 2.77, 45.88], [-5.83, 3.76, 42.57], [-7.46, 2.79, 40.9], [-5.83, 3.76, 39.23], [-7.46, 2.79, 36.0], [-5.83, 3.76, 34.34], [-7.46, 2.79, 32.67], [-5.83, 3.72, 29.43], [-7.45, 2.76, 27.76], [-5.82, 3.72, 26.08], [-12.36, -0.11, 49.21], [-10.73, 0.86, 47.54], [-12.36, -0.11, 45.88], [-10.73, 0.87, 42.57], [-12.36, -0.1, 40.9], [-10.73, 0.87, 39.23], [-12.36, -0.1, 36.0], [-10.73, 0.87, 34.34], [-12.36, -0.1, 32.67], [-10.73, 0.84, 29.41], [-12.36, 5.64, 27.75], [-10.72, 0.84, 26.09], [-10.72, 2.77, 49.21], [-9.09, 3.74, 47.54], [-10.73, 2.77, 45.88], [-9.1, 3.76, 42.57], [-10.73, 2.79, 40.9], [-9.1, 3.76, 39.23], [-10.73, 2.79, 36.0], [-9.09, 3.76, 34.34], [-10.73, 2.79, 32.67], [-9.09, 3.72, 29.42], [-10.72, 2.76, 27.74], [-9.08, 3.72, 26.08], [-15.62, -0.11, 49.21], [-13.99, 0.86, 47.54], [-15.63, -0.11, 45.88], [-14.0, 0.87, 42.57], [-15.63, -0.1, 40.9], [-14.0, 0.87, 39.23], [-15.63, -0.1, 36.0], [-13.99, 0.87, 34.34], [-15.63, -0.1, 32.67], [-13.99, 0.84, 29.41], [-15.62, 5.64, 27.75], [-13.99, 0.83, 26.09], [-13.99, 2.77, 49.21], [-12.36, 3.74, 47.54], [-13.99, 2.77, 45.88], [-12.36, 3.76, 42.57], [-14.0, 2.79, 40.9], [-12.36, 3.76, 39.23], [-13.99, 2.79, 36.0], [-12.36, 3.76, 34.34], [-13.99, 2.79, 32.67], [-12.36, 3.72, 29.41], [-13.99, 2.76, 27.74], [-12.35, 3.72, 26.07], [-0.93, 2.77, 49.21], [-15.63, 3.74, 47.54], [-0.93, 2.77, 45.88], [-15.63, 3.76, 42.57], [-0.93, 2.79, 40.9], [-15.63, 3.76, 39.23], [-0.93, 2.79, 36.0], [-15.63, 3.76, 34.34], [-0.93, 2.79, 32.67], [-15.62, 3.72, 29.42], [-0.93, 2.76, 27.75], [-15.63, 3.72, 26.08]], "largest_force_eV_per_A": 0.048}, "run_times": ["structure search with the learned potential PET-MAD and D3 (228 atoms): 713 s on 16 vCPUs (AMD EPYC).", "r²SCAN+rVV10 potentials and edges of a bulk crystal in our DFT code, 2 runs (3 to 6 atoms): 6 to 8 s each on 16 vCPUs (AMD EPYC, Intel Xeon).", "HSE06 band edges of a bulk crystal in our DFT code, 2 runs (3 to 6 atoms): 9 to 15 s each on 16 vCPUs (AMD EPYC, Intel Xeon).", "r²SCAN+rVV10 relaxation of a slab in our DFT code, 3 runs (108 to 228 atoms): 69 to 1,914 s each on 16 vCPUs (AMD EPYC).", "r²SCAN+rVV10 single point of a slab in our DFT code, 3 runs (108 to 228 atoms): 59 to 559 s each on 16 vCPUs (AMD EPYC, Intel Xeon)."]}